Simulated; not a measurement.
{"reaction": "AlH(CH3)2 + Al(N(CH3)2)3 → AlH(N(CH3)2)(CH3) + Al(N(CH3)2)2(CH3)", "what": "Exchange of ligands in the gas: CH3 on Al changes places with N(CH3)2 on the Al of Al(N(CH3)2)3.", "about": "One reaction of two uncharged molecules in the gas. The first is a precursor for atomic layer or chemical vapour deposition, a fragment of one or the product of its earlier exchanges, and the other a co-reactant, etchant, by-product or radical that it may meet. Such reactions run where doses overlap, and are only analogues of those on a surface. The reaction was listed by rule, so the same pair may react faster in another way, and its molecules may never have been made. Each is taken as a monomer, though some, such as BH3 and many of Al's, dimerise. Formulas show which atoms are joined, and no multiple bonds.", "method": {"program": "PySCF 2.15.1, in Gaussian basis sets with density fitting. Elements beyond Kr have scalar-relativistic core potentials, and lighter ones no relativity.", "search": "The learned potential OrbMol-v2 searched each molecule's shapes, conformers and spins. It sought the path from random guesses with the bonds half made, and by drawing the free molecules together, and followed each saddle down on both sides. Isomers of one complex are taken to interconvert freely.", "structures": "The lowest few forms of each molecule and the lowest path's saddles were relaxed in ωB97X-D3(BJ), in def2-TZVP with def2-SVP on C and H. So were that path's intermediates, and the reactants' complex and the deepest one where the potential binds them by over 34 kJ/mol, in one whole spin. That functional also gave the harmonic vibrations (by finite differences), the dipoles, the Mayer bond orders and the Hirshfeld charges, whose free atoms are spherical, spin-restricted Hartree–Fock ones.", "energies": "Single points on those structures in def2-TZVPD, with no counterpoise correction. ωB97M-V is the main method, and each molecule has the spin that is lowest in it. Open shells are unrestricted, and so is a singlet saddle, pair's complex or molecule with a partly filled d shell, where ωB97X-D3(BJ) finds that lower. Those states were tested for stability only in that functional, from which the others start. The d⁰ molecules of Cr, Ru and Os were tested too, unless a doubt says otherwise, but are taken as open shells only where all four functionals prefer that by 8 kJ/mol or more, since exact exchange favours it. Other singlet molecules are restricted and untested. r²SCAN has no exact exchange, and usually puts barriers too low. Spin–orbit coupling is left out, but for the levels of free O, OH and halogen atoms, which are from separate first-order PBE0 runs in our DFT code.", "thermal_terms": "Ideal gases at 1 bar, of rigid rotors with unscaled harmonic vibrations, each in one conformer. The entropy of modes under about 100 cm⁻¹ is damped by Grimme's formula. All the methods share these terms.", "rates": "Transition-state theory from the free reactants over each saddle, with Eckart's tunnelling. That is in series with their meeting, as hard spheres 5 Å across, and with the products' parting, by detailed balance with such a meeting (or for a single product, with its falling apart at kT/h). They're forward rates, in the limit of high pressure, with any complex in a steady state. An error of 10 kJ/mol changes one eightfold at 300 °C. The shared entropies' error can be tenfold too, and isn't in the spread."}, "known_errors": ["Against measurements on small molecules, ωB97M-V missed three of our five marks. Its reaction enthalpies are off by 7 kJ/mol on average (8%) in 27 cases with no transition metal, which passed, and by 20 (24%) in 14 with one, which missed. Its 16 rates of abstraction are off threefold on average, which passed. Its 12 other rates are off twentyfold, and their changes between like cases by 106%, which missed. The worst are its only two of transition metals: Ti(NMe2)4 with NH3 is ten million times too slow, for no known reason, and Fe(CO)4 with H2, which changes spin, 20,000 times too fast. Its 20 activation energies are off by 7 kJ/mol (42%), which missed. In that order CCSD(T), which lacks that Ti case, is off by 6%, 16%, elevenfold, eightfold and 21%. Four more cases have no calculated rate. Nearly all the rates are of silanes and germanes, and none is of Mo, W, Ru, Rh or Ir, nor of an exchange between centres, a silylation, an addition to an oxo or a transfer of O.", "In 47 random cases with a rate, most of them small, a separate search from other random starts gave one over ten times higher in 1 (2%), by 300,000 times, and over ten times lower in 2.", "DFT refines only the potential's lowest saddle for a stage, unless that fails. "], "molecules": {"AlH(CH3)2": {"spin": "singlet", "reacting_bonds": ["Al–C 1.95 Å, order 1.06"], "charges_e": ["Al +0.55"], "dipole_D": 0.75, "symmetry_number": 2}, "Al(N(CH3)2)3": {"spin": "singlet", "reacting_bonds": ["Al–N 1.78 Å, order 1.11"], "charges_e": ["Al +0.58"], "dipole_D": 0.0, "symmetry_number": 6}, "AlH(N(CH3)2)(CH3)": {"spin": "singlet", "reacting_bonds": ["Al–N 1.78 Å, order 1.17"], "charges_e": ["Al +0.53"], "dipole_D": 0.88, "symmetry_number": 1}, "Al(N(CH3)2)2(CH3)": {"spin": "singlet", "reacting_bonds": ["Al–C 1.95 Å, order 1.10"], "charges_e": ["Al +0.57"], "dipole_D": 0.17, "symmetry_number": 2}}, "reaction_enthalpy_at_298_K_kJ_mol": {"ωB97M-V": -19.4, "PW6B95-D3(BJ)": -18.9, "PBE0-D3(BJ)": -19.9, "r²SCAN-D4": -20.6, "range": "1.7 kJ/mol, 9% of their mean size", "signs": "agree"}, "of_which_zero_point_kJ_mol": 2.9, "reaction_entropy_at_298_K_J_mol_K": 10.8, "ωB97M-V_reaction_free_energy_at_1_bar_kJ_mol": {"100 °C": -23.7, "200 °C": -25.2, "300 °C": -26.8, "400 °C": -28.4}, "paths": [{"whole_spin": "singlet", "tries": 100, "path": "The lowest found. A lower one may exist.", "stages": [{"no_barrier": "On the potential the free reactants can fall together into an intermediate with both the old and the new bonds with no barrier. ωB97X-D3(BJ) single points at 24 places on that approach, from +5 to -185 kJ/mol over those molecules in their lowest spins, show none over 4 kJ/mol, though one between two of them wouldn't show, and that functional and basis tend to bind more than ωB97M-V does."}, {"no_barrier": "On the potential the free products can fall together into an intermediate with both the old and the new bonds with no barrier. ωB97X-D3(BJ) single points at 23 places on that approach, from +5 to -163 kJ/mol over those molecules in their lowest spins, show none over 4 kJ/mol, though one between two of them wouldn't show, and that functional and basis tend to bind more than ωB97M-V does."}], "lowest_complexes_found": [{"what": "the products' complex", "enthalpy_over_the_free_reactants_at_298_K_kJ_mol": {"ωB97M-V": -246.6, "PW6B95-D3(BJ)": -242.6, "PBE0-D3(BJ)": -246.3, "r²SCAN-D4": -243.8, "range": "4.0 kJ/mol, 2% of their mean size", "signs": "agree"}, "entropy_at_298_K_J_mol_K": -216.8, "parting": ["Al–C 4.29 Å, order 0.00", "Al–N 1.97 Å, order 0.64"], "forming": ["Al–N 1.95 Å, order 0.63", "Al–C 1.96 Å, order 1.19"], "other_bonds_between_the_two": ["Al–N 1.95 Å, order 0.63"], "charge_on_the_first_reactants_atoms_e": -0.2}, {"what": "the reactants' complex", "enthalpy_over_the_free_reactants_at_298_K_kJ_mol": {"ωB97M-V": -170.4, "PW6B95-D3(BJ)": -174.0, "PBE0-D3(BJ)": -177.8, "r²SCAN-D4": -175.5, "range": "7.4 kJ/mol, 4% of their mean size", "signs": "agree"}, "entropy_at_298_K_J_mol_K": -182.4, "parting": ["Al–C 1.96 Å, order 1.15", "Al–N 1.95 Å, order 0.65"], "forming": ["Al–N 1.95 Å, order 0.62", "Al–C 3.86 Å, order 0.00"], "other_bonds_between_the_two": ["Al–Al 2.66 Å, order 0.16", "H–Al 1.73 Å, order 0.51"], "charge_on_the_first_reactants_atoms_e": -0.05}, {"what": "an intermediate with both the old and the new bonds", "enthalpy_over_the_free_reactants_at_298_K_kJ_mol": {"ωB97M-V": -148.4, "PW6B95-D3(BJ)": -149.6, "PBE0-D3(BJ)": -152.8, "r²SCAN-D4": -151.1, "range": "4.4 kJ/mol, 3% of their mean size", "signs": "agree"}, "entropy_at_298_K_J_mol_K": -199.8, "parting": ["Al–C 2.14 Å, order 0.56", "Al–N 1.95 Å, order 0.65"], "forming": ["Al–N 1.94 Å, order 0.62", "Al–C 2.12 Å, order 0.69"], "other_bonds_between_the_two": ["Al–Al 2.66 Å, order 0.17"], "charge_on_the_first_reactants_atoms_e": -0.02}]}], "rates": {"no_saddle": "The methods enter only by the reaction's free energy, so their agreement says nothing of the rate's error.", "°C": [100, 200, 300, 400], "log10_rate_constant_cm3_per_molecule_and_s": {"hard spheres": [-9.5, -9.4, -9.4, -9.3]}, "ωB97M-V_log10_chance_per_collision": [0.0, 0.0, 0.0, 0.0], "ωB97M-V_limited_at_300_°C_by": "the reactants' meeting, so this is only a ceiling, and the need to line up can make the real rate far lower"}, "doubts": ["Some of these results are doubtful; see the notes after them."], "notes_on_the_results": {"doubts": ["At 100 °C and 1 bar a complex's free energy in ωB97M-V is 143 kJ/mol under both the free reactants' and the products'. So once collisions have cooled it the pair can be held there, and the products may come far more slowly than this rate, which counts only free reactants."]}, "run_times": ["search over shapes, conformers and spins, with the learned potential OrbMol-v2, 3 runs (10 to 23 atoms): 15 to 64 s each on 4 vCPUs (AMD EPYC, Intel Xeon).", "ωB97X-D3(BJ) relaxations and vibrations, and single points in four functionals, in PySCF (10 atoms): 106 s on 4 vCPUs (AMD EPYC).", "search over shapes, conformers and spins, with the learned potential OrbMol-v2 (28 atoms): 123 s on 16 vCPUs (AMD EPYC).", "ωB97X-D3(BJ) relaxations and vibrations, and single points in four functionals, in PySCF (28 atoms): 1,302 s on 16 vCPUs (AMD EPYC).", "ωB97X-D3(BJ) relaxations and vibrations, and single points in four functionals, in PySCF, 2 runs (15 to 23 atoms): 283 to 1,244 s each on 8 vCPUs (Intel Xeon).", "search for a reaction's path, with the learned potential OrbMol-v2 (38 atoms): 1,996 s on 16 vCPUs (AMD EPYC).", "ωB97X-D3(BJ) single points along a path, in PySCF, 2 runs (38 atoms): 568 to 1,853 s each on 16 vCPUs (AMD EPYC, Intel Xeon).", "ωB97X-D3(BJ) relaxation of a complex, its vibrations, and single points in four functionals, in PySCF, 3 runs (38 atoms): 5,428 to 9,015 s each on 16 vCPUs (AMD EPYC, Intel Xeon)."]}